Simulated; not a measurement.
{"subject": "Diffusion of B along the (10-13)[1-210] symmetric tilt boundary of Ru (hcp)", "series": ["Solutes and the host's own atoms diffusing along the (10-13)[1-210] symmetric tilt boundary of Ru (hcp), in which the moving element changes", "Diffusion of B along grain boundaries of Ru (hcp), in which the boundary changes", "Diffusion of B along the (10-13)[1-210] symmetric tilt boundary of metals, in which the host changes"], "method": "Plane-wave PAW r²SCAN, at a cutoff of 450 eV, with no spin–orbit coupling, zero-point energy, tunnelling or entropy. The periodic cell has 132 sites and one defect, 8.1 Å from its images. Its size is fixed, as are the atoms at its second boundary, 13.5 Å away. The perfect crystal's cell has 96 sites, and meshes that are about as dense. A learned potential proposed the defect's forms and the hops between them, some of several atoms at once, within about 4.5 Å of the boundary. An optimiser of ours then relaxed on r²SCAN's forces the forms that might be lowest, and the forms and saddles of the lowest routes, aiming at 0.03 eV/Å, on 6 k-points and with a Gaussian smearing of 0.25 eV. Those runs had no spin. Hops in which atoms pass from site to site in a ring round the cell were left out. Each relaxed hop was traced from end to end, in steps that move no atom by more than about 1 Å, so a short one may have no points but its ends and its top. No frequencies were calculated. Each energy is a single point on 30 k-points, with a search for lower electronic states, extrapolated from a smearing of 0.15 eV. There the program solves a few k-points and interpolates to the rest, and the search's trials take a coarser mesh. The other methods are such single points on r²SCAN's deciding structures, on 30 k-points, scaled to their own volume of Ru: PBEsol (360 eV, lengths × 0.9954) and RPBE (360 eV, lengths × 1.0116). Lengths, charges and moments are r²SCAN's. A route is a chain of hops that carries B on without end, at least partly along the named direction, and its migration barrier is its highest point over that defect's lowest form. Each activation energy counts from the lowest state in its own cell, so where the boundary binds the mover it can have a higher one than the crystal and still carry more. An activation energy adds the cost of forming that defect from the lowest state of B in the same cell, with the host's atoms taken from or given to the perfect crystal. B was made to travel only as an interstitial.", "known_errors": "In random cases without a gap, a second search, twice as hard and on another potential, changed the easiest direction's value by 0.03 eV on average (2% of the mean value), and by over 0.1 eV in 4 of 32, and the other direction's by 0.02 eV on average (1% of the mean value), and by over 0.1 eV in 3 of 32. In tests, mostly of metals' grain boundaries, a new search in a cell of about twice the area changed the easiest direction's value by 0.15 eV on average (8% of the mean value), and by over 0.1 eV in 7 of 12, and the other direction's by 0.13 eV on average (6% of the mean value), and by over 0.1 eV in 3 of 11. One ordered boundary or interface at 0 K isn't a real one, which is more disordered and has many routes.", "lab_check": "This sort missed its lab check, of activation energies in metals. Differences between guests in one metal were off by 0.41 eV, or 148% of their measured size. Differences between metals' self-diffusion were off by 0.50 eV, or 54% of their measured size. Most guests' measurements are of the triple product, which includes segregation, and were compared with the route's top over the guest in the perfect crystal. The median of three of our higher-energy boundaries stood for a polycrystal. Each was taken in its easiest direction, though a real polycrystal needs the harder ones too.", "clean_boundary": {"method": "r²SCAN", "crystal": "hcp", "disorientation_deg": 62.47, "energy_J_m2": 0.772, "excess_volume_A": 0.11, "work_of_separation_J_m2": 5.85, "roomiest_hole_radius_A": 2.06, "roomiest_hole_radius_in_the_bulk_A": 1.89, "repeat_in_coincidence_cells": 1, "found_by": "A search of 1,768 trials on interatomic potentials, ranked by the learned PET-MAD, varied the grains' slide, the boundary's number of atoms and its repeat, at the crystal's composition. r²SCAN relaxed the lowest candidates, and this is the lowest of those that ended soundly, or the simplest that ties with it."}, "in_the_perfect_crystal": [{"defect": "B on a site", "searched": {"PET-MAD": {"starts": 5, "forms": 1}, "r²SCAN": {"forms": 1}}, "forms": [{"form": "A", "B": {"neighbours_A": {"Ru": [2.2, 2.2, 2.42, 2.43, 2.51, 2.52]}, "next_atom_beyond_those_A": 2.78, "Voronoi_volume_A3": 12.8, "from_the_nearest_Ru_site_A": 0.63, "Bader_charge_e": -0.16}, "over_the_lowest_form_eV": {"r²SCAN": 0.0}}], "lowest_form_over_the_lowest_state_of_B_here_eV": {"r²SCAN": 1.07, "PBEsol": 1.0, "RPBE": 1.1}}, {"defect": "B as an interstitial", "searched": {"PET-MAD": {"starts": 19, "forms": 2, "paths": 4}, "r²SCAN": {"forms": 1, "paths": 1}}, "forms": [{"form": "A", "B": {"neighbours_A": {"Ru": [2.01, 2.02, 2.02, 2.02, 2.02, 2.02]}, "next_atom_beyond_those_A": 3.33, "Voronoi_volume_A3": 8.2, "Bader_charge_e": -0.12}, "over_the_lowest_form_eV": {"r²SCAN": 0.0}}], "lowest_form_over_the_lowest_state_of_B_here_eV": {"r²SCAN": 0.0, "PBEsol": 0.0, "RPBE": 0.0}, "main_hops": [{"hop": 1, "between_forms": ["A", "A"], "atoms_that_move_A": [["B", 2.13]], "B_at_the_top": {"neighbours_A": {"Ru": [1.87, 1.87, 1.87]}, "next_atom_beyond_those_A": 2.62, "Voronoi_volume_A3": 9.5, "Bader_charge_e": 0.65}, "top_over_its_two_ends_eV": {"r²SCAN": [1.75, 1.75]}, "top_over_the_lowest_form_eV": {"r²SCAN": 1.75}}], "lowest_route_in_any_direction": {"hops_in_a_repeat": 2, "repeat_A": 4.26, "highest_hop": 1, "migration_barrier_eV": {"r²SCAN": 1.75, "PBEsol": 1.81, "RPBE": 1.67}}}], "at_the_boundary": [{"defect": "B on a site", "searched": {"PET-MAD": {"starts": 24, "forms": 9}, "r²SCAN": {"forms": 2}}, "forms": [{"form": "A", "B": {"height_A": 0.31, "neighbours_A": {"Ru": [2.08, 2.11, 2.15, 2.29, 2.3, 2.32]}, "next_atom_beyond_those_A": 2.72, "Voronoi_volume_A3": 11.9, "from_the_nearest_Ru_site_A": 1.72, "Bader_charge_e": -0.11}, "over_the_lowest_form_eV": {"r²SCAN": 0.0}}], "lowest_form_over_the_lowest_state_of_B_here_eV": {"r²SCAN": 1.62, "PBEsol": 1.79, "RPBE": 1.58}}, {"defect": "B as an interstitial", "searched": {"PET-MAD": {"starts": 76, "forms": 11, "paths": 83}, "r²SCAN": {"forms": 5, "paths": 5, "further_tops_looked_at": 4}}, "forms": [{"form": "A", "B": {"height_A": 0.0, "neighbours_A": {"Ru": [2.11, 2.11, 2.14, 2.14, 2.14, 2.14]}, "next_atom_beyond_those_A": 2.58, "Voronoi_volume_A3": 9.0, "Bader_charge_e": -0.17}, "over_the_lowest_form_eV": {"r²SCAN": 0.0}}, {"form": "B", "B": {"height_A": 1.24, "neighbours_A": {"Ru": [2.0, 2.01, 2.03, 2.04, 2.04, 2.04]}, "next_atom_beyond_those_A": 3.17, "Voronoi_volume_A3": 8.4, "Bader_charge_e": -0.1}, "over_the_lowest_form_eV": {"r²SCAN": 1.62}}, {"form": "C", "B": {"height_A": 0.0, "neighbours_A": {"Ru": [2.03, 2.03, 2.03, 2.03, 2.05, 2.07]}, "next_atom_beyond_those_A": 3.32, "Voronoi_volume_A3": 8.5, "Bader_charge_e": -0.13}, "over_the_lowest_form_eV": {"r²SCAN": 1.64}}, {"form": "D", "B": {"height_A": 1.72, "neighbours_A": {"Ru": [2.01, 2.01, 2.01, 2.01, 2.05, 2.11]}, "next_atom_beyond_those_A": 3.21, "Voronoi_volume_A3": 8.5, "Bader_charge_e": -0.12}, "over_the_lowest_form_eV": {"r²SCAN": 1.66}}, {"form": "E", "B": {"height_A": 3.01, "neighbours_A": {"Ru": [2.0, 2.0, 2.02, 2.02, 2.03, 2.08]}, "next_atom_beyond_those_A": 3.3, "Voronoi_volume_A3": 8.3, "Bader_charge_e": -0.13}, "over_the_lowest_form_eV": {"r²SCAN": 1.93}}], "lowest_form_over_the_lowest_state_of_B_here_eV": {"r²SCAN": 0.0, "PBEsol": 0.0, "RPBE": 0.0}, "main_hops": [{"hop": 1, "between_forms": ["C", "C"], "atoms_that_move_A": [["B", 2.7]], "B_at_the_top": {"height_A": 0.02, "neighbours_A": {"Ru": [1.9, 1.99, 2.0, 2.09]}, "next_atom_beyond_those_A": 2.67, "Voronoi_volume_A3": 10.1, "Bader_charge_e": 0.26}, "top_over_its_two_ends_eV": {"r²SCAN": [0.63, 0.63]}, "top_over_the_lowest_form_eV": {"r²SCAN": 2.27}}, {"hop": 2, "between_forms": ["A", "D"], "atoms_that_move_A": [["B", 3.12]], "B_at_the_top": {"height_A": 1.18, "neighbours_A": {"Ru": [1.87, 1.9, 2.01, 2.11]}, "next_atom_beyond_those_A": 2.68, "Voronoi_volume_A3": 10.4, "Bader_charge_e": 0.42}, "top_over_its_two_ends_eV": {"r²SCAN": [2.75, 1.08]}, "top_over_the_lowest_form_eV": {"r²SCAN": 2.75}}, {"hop": 3, "between_forms": ["B", "E"], "atoms_that_move_A": [["B", 2.09]], "B_at_the_top": {"height_A": 2.05, "neighbours_A": {"Ru": [1.88, 1.94, 1.94]}, "next_atom_beyond_those_A": 2.49, "Voronoi_volume_A3": 9.5, "Bader_charge_e": 0.38}, "top_over_its_two_ends_eV": {"r²SCAN": [1.38, 1.08]}, "top_over_the_lowest_form_eV": {"r²SCAN": 3.01}}, {"hop": 4, "between_forms": ["A", "B"], "atoms_that_move_A": [["B", 3.39]], "B_at_the_top": {"height_A": 0.79, "neighbours_A": {"Ru": [1.9, 1.94, 2.02, 2.21, 2.28]}, "next_atom_beyond_those_A": 2.7, "Voronoi_volume_A3": 10.2, "Bader_charge_e": 0.2}, "top_over_its_two_ends_eV": {"r²SCAN": [3.44, 1.82]}, "top_over_the_lowest_form_eV": {"r²SCAN": 3.44}}, {"hop": 5, "between_forms": ["E", "D"], "atoms_that_move_A": [["B", 2.77]], "B_at_the_top": {"height_A": 2.24, "neighbours_A": {"Ru": [1.84, 1.86]}, "next_atom_beyond_those_A": 2.13, "Voronoi_volume_A3": 9.7, "Bader_charge_e": 0.37}, "top_over_its_two_ends_eV": {"r²SCAN": [1.53, 1.8]}, "top_over_the_lowest_form_eV": {"r²SCAN": 3.46}}], "lowest_route_along_[1-210]": {"hops_in_a_repeat": 1, "repeat_A": {"[1-210]": 2.7, "[30-3-2]": 0.0}, "highest_hop": 1, "migration_barrier_eV": {"r²SCAN": 2.27, "PBEsol": 2.45, "RPBE": 2.15}}, "lowest_route_along_[30-3-2]": {"hops_in_a_repeat": 4, "repeat_A": {"[1-210]": 4.06, "[30-3-2]": 8.22}, "highest_hop": 5, "migration_barrier_eV": {"r²SCAN": 3.46, "PBEsol": 3.65, "RPBE": 3.23}}}], "result": {"in the perfect crystal": {"carried_in_r²SCAN_by": "B as an interstitial", "activation_energy_eV": {"r²SCAN": 1.75, "PBEsol": 1.81, "RPBE": 1.67}}, "along [1-210]": {"carried_in_r²SCAN_by": "B as an interstitial", "activation_energy_eV": {"r²SCAN": 2.27, "PBEsol": 2.45, "RPBE": 2.15}}, "along [30-3-2]": {"carried_in_r²SCAN_by": "B as an interstitial", "activation_energy_eV": {"r²SCAN": 3.46, "PBEsol": 3.65, "RPBE": 3.23}}, "segregation_energy_eV_negative_if_bound": {"r²SCAN": -1.98, "PBEsol": -2.07, "RPBE": -1.81}, "easiest_top_over_the_lowest_state_in_the_perfect_crystal_eV": {"r²SCAN": 0.29, "PBEsol": 0.38, "RPBE": 0.33}, "easiest_direction_less_the_perfect_crystal_eV": {"r²SCAN": 0.52, "PBEsol": 0.64, "RPBE": 0.48}, "agreement": "The methods agree on the sign. In r²SCAN, PBEsol and RPBE the activation energy is higher along the boundary. They span 0.16 eV, or 25% of the largest.", "with_the_segregation_energy_counted": {"about": "That difference plus the segregation energy is the change in the activation energy of the flux of B, while it's dilute and in equilibrium with the perfect crystal. A strongly bound one soon fills its sites, and then gains less.", "easiest_direction_less_the_perfect_crystal_eV": {"r²SCAN": -1.46, "PBEsol": -1.43, "RPBE": -1.33}, "agreement": "The methods agree on the sign. In r²SCAN, PBEsol and RPBE that flux has a lower activation energy along the boundary. They span 0.13 eV, or 9% of the largest."}, "log10_rates": {"about": "The common logarithm of (kT/h) exp(−E/kT), per second, with that activation energy as E. The prefactor is assumed, and entropies and correlation are left out, so it may be off by a few powers of ten.", "at_100_C": {"easiest direction": {"r²SCAN": -17.8, "PBEsol": -20.2, "RPBE": -16.1, "spread": 4.1}, "perfect crystal": {"r²SCAN": -10.7, "PBEsol": -11.6, "RPBE": -9.7, "spread": 1.9}}, "at_400_C": {"easiest direction": {"r²SCAN": -3.8, "PBEsol": -5.2, "RPBE": -2.9, "spread": 2.3}, "perfect crystal": {"r²SCAN": 0.0, "PBEsol": -0.4, "RPBE": 0.6, "spread": 1.0}}}}, "structures": {"of": "B as an interstitial, at the boundary, relaxed in r²SCAN", "cell_A": [[8.1123, 0.0, 0.0], [4.0562, 8.2173, 0.0], [0.0, 0.0, 26.9493]], "boundary_at_z_A": 13.47, "symbols": "Ru Ru Ru Ru Ru Ru Ru Ru Ru Ru Ru Ru Ru Ru Ru Ru Ru Ru Ru Ru Ru Ru Ru Ru Ru Ru Ru Ru Ru Ru Ru Ru Ru Ru Ru Ru Ru Ru Ru Ru Ru Ru Ru Ru Ru Ru Ru Ru Ru Ru Ru Ru Ru Ru Ru Ru Ru Ru Ru Ru Ru Ru Ru Ru Ru Ru Ru Ru Ru Ru Ru Ru Ru Ru Ru Ru Ru Ru Ru Ru Ru Ru Ru Ru Ru Ru Ru Ru Ru Ru Ru Ru Ru Ru Ru Ru Ru Ru Ru Ru Ru Ru Ru Ru Ru Ru Ru Ru Ru Ru Ru Ru Ru Ru Ru Ru Ru Ru Ru Ru Ru Ru Ru Ru Ru Ru Ru Ru Ru Ru Ru Ru B", "lowest_form_A": [[2.03, 3.55, 0.0], [-0.68, 7.32, 0.0], [2.03, 1.07, 1.26], [0.68, 5.48, 1.33], [0.68, 5.48, 25.62], [2.03, 1.07, 25.69], [4.73, 3.55, 0.0], [2.03, 7.32, 0.0], [4.73, 1.07, 1.26], [3.38, 5.48, 1.33], [3.38, 5.48, 25.62], [4.73, 1.07, 25.69], [7.44, 3.55, 0.0], [4.73, 7.32, 0.0], [7.44, 1.07, 1.26], [6.08, 5.48, 1.33], [6.08, 5.48, 25.62], [7.44, 1.07, 25.69], [0.67, 3.08, 2.32], [-0.68, 7.54, 2.62], [-0.68, 5.1, 3.57], [2.03, 1.34, 3.83], [0.68, 7.1, 4.81], [0.68, 3.34, 4.99], [0.68, 0.89, 6.02], [-0.68, 5.33, 6.22], [2.03, 2.89, 7.24], [0.68, 7.33, 7.43], [0.68, 4.88, 8.46], [0.68, 1.12, 8.64], [-0.68, 6.87, 9.62], [2.03, 3.12, 9.89], [2.01, 0.7, 10.83], [0.68, 5.12, 11.12], [0.68, 2.72, 12.13], [-0.72, 7.16, 12.16], [-0.72, 4.62, 13.48], [2.03, 0.86, 13.48], [-0.72, 7.16, 14.78], [0.68, 2.72, 14.82], [0.68, 5.12, 15.82], [2.01, 0.7, 16.11], [2.03, 3.12, 17.06], [-0.68, 6.87, 17.33], [0.68, 1.12, 18.31], [0.68, 4.88, 18.48], [0.68, 7.33, 19.52], [2.03, 2.89, 19.71], [-0.68, 5.33, 20.73], [0.68, 0.89, 20.93], [0.68, 3.34, 21.96], [0.68, 7.1, 22.14], [2.03, 1.34, 23.12], [-0.68, 5.1, 23.38], [-0.68, 7.54, 24.33], [0.67, 3.08, 24.63], [3.38, 3.08, 2.32], [2.03, 7.54, 2.62], [2.03, 5.1, 3.57], [4.73, 1.34, 3.84], [3.38, 7.1, 4.81], [3.38, 3.34, 4.99], [3.38, 0.89, 6.02], [2.03, 5.33, 6.22], [4.73, 2.89, 7.24], [3.38, 7.32, 7.43], [3.38, 4.88, 8.46], [3.38, 1.11, 8.64], [2.03, 6.87, 9.62], [4.73, 3.12, 9.88], [4.73, 0.69, 10.84], [3.39, 5.13, 11.13], [3.38, 2.71, 12.13], [2.07, 7.16, 12.16], [2.07, 4.62, 13.48], [4.73, 0.88, 13.47], [2.07, 7.16, 14.78], [3.39, 2.71, 14.82], [3.39, 5.13, 15.82], [4.73, 0.69, 16.11], [4.73, 3.12, 17.07], [2.03, 6.87, 17.33], [3.38, 1.11, 18.31], [3.38, 4.88, 18.49], [3.38, 7.32, 19.52], [4.73, 2.89, 19.71], [2.03, 5.33, 20.73], [3.38, 0.89, 20.93], [3.38, 3.34, 21.96], [3.38, 7.1, 22.14], [4.73, 1.34, 23.12], [2.03, 5.1, 23.38], [2.03, 7.54, 24.33], [3.38, 3.08, 24.63], [6.08, 3.08, 2.32], [4.73, 7.54, 2.62], [4.73, 5.1, 3.57], [7.44, 1.34, 3.83], [6.08, 7.1, 4.81], [6.08, 3.34, 5.0], [6.08, 0.89, 6.02], [4.73, 5.33, 6.22], [7.44, 2.89, 7.24], [6.08, 7.32, 7.43], [6.08, 4.88, 8.46], [6.09, 1.11, 8.64], [4.73, 6.88, 9.62], [7.44, 3.12, 9.89], [7.45, 0.7, 10.83], [6.07, 5.13, 11.13], [6.08, 2.71, 12.13], [4.73, 7.15, 12.21], [4.73, 4.66, 13.47], [7.43, 0.86, 13.47], [4.73, 7.15, 14.74], [6.08, 2.71, 14.82], [6.07, 5.13, 15.82], [7.45, 0.7, 16.11], [7.44, 3.12, 17.06], [4.73, 6.88, 17.33], [6.09, 1.11, 18.31], [6.08, 4.88, 18.49], [6.08, 7.32, 19.52], [7.44, 2.89, 19.71], [4.73, 5.33, 20.73], [6.08, 0.89, 20.93], [6.08, 3.34, 21.95], [6.08, 7.1, 22.14], [7.44, 1.34, 23.12], [4.73, 5.1, 23.38], [4.73, 7.54, 24.34], [6.08, 3.08, 24.63], [0.68, 6.2, 13.48]], "top_of_the_easiest_route_A": [[2.03, 3.55, 0.0], [-0.68, 7.32, 0.0], [2.03, 1.07, 1.26], [0.68, 5.48, 1.33], [0.68, 5.48, 25.62], [2.03, 1.07, 25.69], [4.73, 3.55, 0.0], [2.03, 7.32, 0.0], [4.73, 1.07, 1.26], [3.38, 5.48, 1.33], [3.38, 5.48, 25.62], [4.73, 1.07, 25.69], [7.44, 3.55, 0.0], [4.73, 7.32, 0.0], [7.44, 1.07, 1.26], [6.08, 5.48, 1.33], [6.08, 5.48, 25.62], [7.44, 1.07, 25.69], [0.67, 3.08, 2.32], [-0.68, 7.54, 2.61], [-0.68, 5.1, 3.57], [2.03, 1.34, 3.83], [0.67, 7.1, 4.8], [0.68, 3.34, 4.98], [0.68, 0.89, 6.02], [-0.68, 5.33, 6.21], [2.03, 2.89, 7.22], [0.68, 7.32, 7.42], [0.68, 4.88, 8.46], [0.68, 1.12, 8.62], [-0.66, 6.86, 9.63], [2.03, 3.11, 9.87], [2.03, 0.68, 10.84], [0.72, 5.12, 11.15], [0.64, 2.6, 12.0], [-0.68, 7.16, 12.2], [-0.71, 4.79, 13.47], [2.07, 0.85, 13.47], [-0.68, 7.16, 14.75], [0.63, 2.58, 14.96], [0.72, 5.11, 15.8], [2.02, 0.68, 16.11], [2.03, 3.11, 17.09], [-0.66, 6.85, 17.32], [0.68, 1.11, 18.33], [0.67, 4.87, 18.49], [0.67, 7.32, 19.53], [2.02, 2.88, 19.73], [-0.68, 5.32, 20.74], [0.68, 0.89, 20.93], [0.68, 3.33, 21.96], [0.67, 7.1, 22.15], [2.03, 1.34, 23.12], [-0.68, 5.1, 23.38], [-0.68, 7.54, 24.34], [0.67, 3.08, 24.63], [3.38, 3.08, 2.32], [2.03, 7.54, 2.61], [2.03, 5.1, 3.56], [4.73, 1.34, 3.83], [3.38, 7.1, 4.81], [3.38, 3.34, 4.99], [3.38, 0.89, 6.02], [2.02, 5.33, 6.21], [4.73, 2.89, 7.23], [3.38, 7.33, 7.42], [3.38, 4.89, 8.43], [3.38, 1.11, 8.63], [2.02, 6.88, 9.61], [4.72, 3.14, 9.88], [4.7, 0.73, 10.83], [3.43, 5.14, 11.06], [3.35, 2.74, 12.13], [2.01, 7.24, 12.16], [2.47, 5.18, 13.47], [4.73, 0.88, 13.48], [2.0, 7.23, 14.79], [3.34, 2.74, 14.82], [3.43, 5.14, 15.88], [4.7, 0.73, 16.12], [4.72, 3.14, 17.07], [2.02, 6.87, 17.34], [3.37, 1.11, 18.32], [3.38, 4.88, 18.52], [3.38, 7.33, 19.53], [4.73, 2.89, 19.72], [2.02, 5.32, 20.74], [3.38, 0.89, 20.94], [3.38, 3.34, 21.96], [3.38, 7.1, 22.14], [4.73, 1.34, 23.12], [2.03, 5.1, 23.38], [2.03, 7.54, 24.34], [3.38, 3.08, 24.63], [6.08, 3.08, 2.31], [4.73, 7.54, 2.61], [4.73, 5.1, 3.56], [7.44, 1.34, 3.83], [6.08, 7.1, 4.8], [6.08, 3.34, 4.99], [6.08, 0.89, 6.02], [4.73, 5.33, 6.21], [7.44, 2.88, 7.22], [6.09, 7.33, 7.42], [6.08, 4.89, 8.44], [6.08, 1.12, 8.63], [4.74, 6.88, 9.61], [7.42, 3.12, 9.85], [7.42, 0.67, 10.81], [6.11, 5.12, 11.12], [6.09, 2.72, 12.12], [4.73, 7.14, 12.2], [4.85, 4.59, 13.48], [7.42, 0.83, 13.48], [4.72, 7.14, 14.75], [6.09, 2.72, 14.83], [6.1, 5.12, 15.83], [7.42, 0.66, 16.14], [7.41, 3.11, 17.1], [4.74, 6.87, 17.34], [6.07, 1.11, 18.32], [6.08, 4.88, 18.51], [6.09, 7.32, 19.53], [7.43, 2.88, 19.73], [4.73, 5.33, 20.74], [6.08, 0.88, 20.93], [6.08, 3.33, 21.96], [6.08, 7.1, 22.15], [7.44, 1.34, 23.12], [4.73, 5.1, 23.38], [4.73, 7.54, 24.34], [6.08, 3.08, 24.64], [1.14, 3.83, 13.5]]}, "run_times": ["search for forms and paths on the learned potential PET-MAD, 12 runs (96 to 133 atoms): 1 to 306 s each on 8 vCPUs (AMD EPYC, AMD EPYC 9755, Intel Xeon).", "search for forms and paths on the learned potential PET-MAD, 2 runs (132 to 133 atoms): 28 to 1,010 s each on 16 vCPUs (AMD EPYC, AMD EPYC 9755).", "force constants on the learned potential PET-MAD, from which DFT's optimiser starts, 6 runs (132 to 133 atoms): 37 to 112 s each on 8 vCPUs (AMD EPYC, AMD EPYC 9755, Intel Xeon).", "r²SCAN relaxations of forms, paths and saddles in the DFT code, 7 runs (132 to 133 atoms): 12 to 110 s each on one H100.", "r²SCAN single point, with a search for lower electronic states, in the DFT code, 11 runs (132 to 133 atoms): 45 to 65 s each on one H100.", "PBEsol stresses of the perfect crystal, for its lattice, in the DFT code (2 atoms): 13 s on 16 vCPUs (AMD EPYC).", "PBEsol single point, with a search for lower electronic states, in the DFT code, 5 runs (132 to 133 atoms): 22 to 26 s each on one H100.", "RPBE stresses of the perfect crystal, for its lattice, in the DFT code (2 atoms): 13 s on 16 vCPUs (AMD EPYC).", "RPBE single point, with a search for lower electronic states, in the DFT code, 5 runs (132 to 133 atoms): 23 to 31 s each on one H100.", "r²SCAN single point, with a search for lower electronic states, in the DFT code (132 atoms): 51 s on one H200.", "PBEsol single point, with a search for lower electronic states, in the DFT code (132 atoms): 24 s on one H200.", "RPBE single point, with a search for lower electronic states, in the DFT code (132 atoms): 26 s on one H200.", "r²SCAN relaxations of forms, paths and saddles in the DFT code, 3 runs (96 to 97 atoms): 165 to 523 s each on 8 vCPUs (AMD EPYC, Intel Xeon).", "r²SCAN single point, with a search for lower electronic states, in the DFT code, 4 runs (96 to 97 atoms): 660 to 737 s each on 8 vCPUs (AMD EPYC).", "PBEsol single point, with a search for lower electronic states, in the DFT code, 4 runs (96 to 97 atoms): 238 to 326 s each on 8 vCPUs (AMD EPYC).", "RPBE single point, with a search for lower electronic states, in the DFT code, 4 runs (96 to 97 atoms): 251 to 402 s each on 8 vCPUs (AMD EPYC)."]}